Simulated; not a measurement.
{"formula": "CaIr6Ge3Si", "space_group": "P-6m2", "property": "plasma frequency and Fermi velocity", "method": {"name": "r²SCAN", "program": "The DFT code and BoltzTraP2 26.3.1", "known_error": "In our tests on 28 metals, its plasma frequencies missed the measured ones by 13% in the median and were mostly too high, most of all in the magnets Fe and FeSn, at 1.7 and 2.6 times the measured."}, "notes": ["BoltzTraP2 interpolated the bands from 108 irreducible k-points. The sums over the Fermi surface are at 300 K, without spin–orbit coupling. The plasma frequency is Drude's, unscreened. All electrons are taken to have one mean free path λ, which isn't calculated. Correlations that make electrons heavier are left out."], "values": {"plasma_frequency_eV": 3.41, "rms_fermi_velocity_1e5_m_per_s": 4.7, "resistivity_times_mean_free_path_1e-16_ohm_m2": 20.9, "lowest_plasma_frequency_eV": 3.35, "highest_plasma_frequency_eV": 3.44, "resistivity_times_mean_free_path_along_best_axis_1e-16_ohm_m2": 20.2, "resistivity_times_mean_free_path_along_worst_axis_1e-16_ohm_m2": 22.3}, "structure": {"cell": {"a": 7.134, "c": 3.839}, "sites": [["Ca", "1a", 0, 0, 0], ["Ir", "3j", 0.5308, 0.4692, 0], ["Ir", "3k", 0.2032, 0.7968, 0.5], ["Ge", "3k", 0.8069, 0.1931, 0.5], ["Si", "1c", "1/3", "2/3", 0]], "relaxed_in": "r²SCAN", "starting_structure": "a guess, made by putting other elements into another crystal's structure, and relaxing or resizing it with learned potentials"}, "ground_state": {"method": "r²SCAN", "program": "dft", "energy_above_hull_meV_per_atom": 0, "magnetic_order": "none"}, "notes_on_the_results": {"notes": ["The plasma frequency is 3.44 eV in the ab plane and 3.35 along c, with a root mean square of 3.41. On their own k-mesh, these sums have 0.31 states per eV and atom at the Fermi level.", "The resistivity times λ is 20.2 × 10⁻¹⁶ Ω m² in the ab plane and 22.3 along c, with a harmonic mean of 20.9."]}, "run_times": {"this_property": ["r²SCAN single point with band energies (11 atoms, 360 k-points, bands at 56 k-points): 30 s on 4 vCPUs (AMD EPYC).", "r²SCAN single point with band energies, 2 runs (11 atoms, 360 k-points): 14 s (bands at 108 k-points) and 24 s (bands at 320 k-points) on 16 vCPUs (AMD EPYC).", "BoltzTraP2, band interpolation and Boltzmann transport, 2 runs (11 atoms): 4 s (5 bands, 56 irreducible k-points) and 4 s (6 bands, 108 irreducible k-points) on 4 vCPUs (AMD EPYC).", "Together these used 13 vCPU-minutes."]}}